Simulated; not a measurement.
{"subject": "Diffusion of the Si vacancy along the coincidence interface of tetragonal WSi2(110) with Ti-terminated TiN(111)", "series": ["Vacancies, alone or with a guest, diffusing along the coincidence interface of tetragonal WSi2(110) with Ti-terminated TiN(111), in which the moving element changes", "Diffusion of the Si vacancy along interfaces of WSi2 (C11b), in which the liner or cap changes"], "method": "Plane-wave PAW r²SCAN, at a cutoff of 510 eV, with no spin–orbit coupling, zero-point energy, tunnelling or entropy. The periodic cell has 135 sites and one defect, 9.0 Å from its images. Its size is fixed, as are the atoms at its second interface, 13.6 Å away through the WSi2 and 9.6 Å on the other side. The perfect crystal's cell has 81 sites, and meshes that are about as dense. The perfect crystal's lowest form was also relaxed in r²SCAN in a cell of 432 sites. That changes its lowest energy by -0.47 eV in r²SCAN, -0.40 eV in PBEsol and -0.39 eV in RPBE, and the segregation energies count from there. The perfect crystal's barriers are still the smaller cell's. A learned potential proposed the defect's forms and the hops between them, some of several atoms at once, from 4.5 Å into the WSi2, where heights are negative, to 1.0 Å beyond the interface. An optimiser of ours then relaxed on r²SCAN's forces the forms that might be lowest, and the forms and saddles of the lowest routes, aiming at 0.03 eV/Å, on 6 k-points and with a Gaussian smearing of 0.25 eV. Those runs had no spin. Each relaxed hop was traced from end to end, in steps that move no atom by more than about 1 Å, so a short one may have no points but its ends and its top. No frequencies were calculated. Each energy is a single point on 35 k-points, with a search for lower electronic states, extrapolated from a smearing of 0.15 eV. There the program solves a few k-points and interpolates to the rest, and the search's trials take a coarser mesh. The other methods are such single points on r²SCAN's deciding structures, on 35 k-points, scaled to their own volume of WSi2: PBEsol (480 eV, lengths × 0.9988) and RPBE (480 eV, lengths × 1.011). Lengths, charges and moments are r²SCAN's. A route is a chain of hops that carries the defect on without end, at least partly along the named direction, and its migration barrier is its highest point over that defect's lowest form. Either element could hop into the vacancy, making antisites near it (up to three in the search's starts), so the defect is any such group that lacks one Si atom, and it travels whole. Routes that need a second vacancy are left out. The clean interface has the crystal's composition, and a strongly bound defect may mean that a real one doesn't. Each migration barrier counts from the lowest state in its own cell, so where the interface binds the mover it can have a higher one than the crystal and still carry more.", "known_errors": "In random cases without a gap, a second search, twice as hard and on another potential, changed the easiest direction's value by 0.03 eV on average (2% of the mean value), and by over 0.1 eV in 4 of 32, and the other direction's by 0.02 eV on average (1% of the mean value), and by over 0.1 eV in 3 of 32. In tests, mostly of metals' grain boundaries, a new search in a cell of about twice the area changed the easiest direction's value by 0.15 eV on average (8% of the mean value), and by over 0.1 eV in 7 of 12, and the other direction's by 0.13 eV on average (6% of the mean value), and by over 0.1 eV in 3 of 11. One ordered boundary or interface at 0 K isn't a real one, which is more disordered and has many routes. In MoSi2 and WSi2 a defect's energy can converge slowly with the cell's size. So a weak binding's sign may differ at a lower coverage. ", "lab_check": "This sort missed its lab check, of activation energies along wires' interfaces. Differences between liners or caps were off by 0.39 eV, or 128% of their measured size. Real liners and caps are often amorphous, and ours are crystals.", "clean_interface": {"method": "r²SCAN", "surface_cells_of_wire_and_partner": [4, 9], "angle_between_their_shortest_lattice_vectors_deg": 0.2, "wire_strain_percent": 0, "partner_principal_strains_percent": [1.2, 0.4], "wire_thickness_A": 13.6, "partner_thickness_A": 9.6, "wire_atoms_in_a_full_layer": 12, "wire_atoms_added_at_the_interface": 0, "wires_outer_layers": [{"atoms": 12, "spacing_from_the_partners_first_layer_A": 2.34}], "pairs_across_the_interface": {"Si-N": {"shortest_A": 3.49}, "Si-Ti": {"shortest_A": 2.46, "within_3.25_A": {"pairs_per_nm2": 19.7, "mean_A": 2.66}}, "W-N": {"shortest_A": 3.62}, "W-Ti": {"shortest_A": 2.55, "within_3.86_A": {"pairs_per_nm2": 26.8, "mean_A": 3.32}}}, "work_of_separation_J_m2": 4.49, "work_of_parting_one_layer_within_the_wire_J_m2": 4.3, "found_by": "learned potentials' searches over translations and the number of the wire's formula units, with the lowest forms relaxed in r²SCAN. The orientation and termination were chosen, and the interface was kept sharp."}, "in_the_perfect_crystal": [{"defect": "the Si vacancy", "searched": {"PET-MAD": {"starts": 284, "forms": 251, "paths": 24}, "r²SCAN": {"forms": 8, "paths": 1}}, "forms": [{"form": "A", "emptiest_Si_site_before_it_was_emptied": {"neighbours_A": {"Si": [2.58, 2.63, 2.63, 2.63, 2.63, 3.21, 3.21, 3.21, 3.21], "W": [2.61, 2.61, 2.61, 2.61, 2.61]}, "next_atom_beyond_those_A": 4.12, "Voronoi_volume_A3": 13.4}, "nearest_atom_to_that_site_now_A": 2.44, "over_the_lowest_form_eV": {"r²SCAN": 0.0}}, {"form": "B", "antisites": ["W on Si, 2.6 Å from the empty site"], "element_of_the_empty_site": "W", "emptiest_W_site_before_it_was_emptied": {"neighbours_A": {"Si": [2.61, 2.61, 2.61, 2.61, 2.61, 2.61, 2.61, 2.61, 2.61, 2.61], "W": [3.21, 3.21, 3.21, 3.21]}, "next_atom_beyond_those_A": 4.14, "Voronoi_volume_A3": 13.4}, "nearest_atom_to_that_site_now_A": 2.03, "over_the_lowest_form_eV": {"r²SCAN": 3.32}}, {"form": "C", "antisites": ["Si on W, 2.6 Å from the empty site"], "atoms_between_sites": ["W"], "element_of_the_empty_site": "Si", "emptiest_Si_site_before_it_was_emptied": {"neighbours_A": {"Si": [2.58, 2.63, 2.63, 2.63, 2.63, 3.21, 3.21, 3.21, 3.21], "W": [2.61, 2.61, 2.61, 2.61, 2.61]}, "next_atom_beyond_those_A": 4.12, "Voronoi_volume_A3": 13.4}, "nearest_atom_to_that_site_now_A": 1.93, "host_atoms_well_off_their_sites": 1, "over_the_lowest_form_eV": {"r²SCAN": 3.85}}, {"form": "D", "antisites": ["Si on W, 2.6 Å from the empty site"], "atoms_between_sites": ["W"], "element_of_the_empty_site": "Si", "emptiest_Si_site_before_it_was_emptied": {"neighbours_A": {"Si": [2.58, 2.63, 2.63, 2.63, 2.63, 3.21, 3.21, 3.21, 3.21], "W": [2.61, 2.61, 2.61, 2.61, 2.61]}, "next_atom_beyond_those_A": 4.12, "Voronoi_volume_A3": 13.4}, "nearest_atom_to_that_site_now_A": 1.94, "over_the_lowest_form_eV": {"r²SCAN": 4.35}}, {"form": "E", "antisites": ["Si on W, 2.6 Å from the empty site"], "atoms_between_sites": ["W"], "element_of_the_empty_site": "Si", "emptiest_Si_site_before_it_was_emptied": {"neighbours_A": {"Si": [2.58, 2.63, 2.63, 2.63, 2.63, 3.21, 3.21, 3.21, 3.21], "W": [2.61, 2.61, 2.61, 2.61, 2.61]}, "next_atom_beyond_those_A": 4.12, "Voronoi_volume_A3": 13.4}, "nearest_atom_to_that_site_now_A": 2.13, "over_the_lowest_form_eV": {"r²SCAN": 4.53}}, {"form": "F", "antisites": ["Si on W, 2.6 Å from the empty site"], "atoms_between_sites": ["W"], "element_of_the_empty_site": "Si", "emptiest_Si_site_before_it_was_emptied": {"neighbours_A": {"Si": [2.58, 2.63, 2.63, 2.63, 2.63, 3.21, 3.21, 3.21, 3.21], "W": [2.61, 2.61, 2.61, 2.61, 2.61]}, "next_atom_beyond_those_A": 4.12, "Voronoi_volume_A3": 13.4}, "nearest_atom_to_that_site_now_A": 1.81, "host_atoms_well_off_their_sites": 1, "over_the_lowest_form_eV": {"r²SCAN": 4.54}}, {"form": "G", "antisites": ["Si on W, 2.6 Å from the empty site", "W on Si, 3.2 Å from the empty site"], "element_of_the_empty_site": "Si", "emptiest_Si_site_before_it_was_emptied": {"neighbours_A": {"Si": [2.58, 2.63, 2.63, 2.63, 2.63, 3.21, 3.21, 3.21, 3.21], "W": [2.61, 2.61, 2.61, 2.61, 2.61]}, "next_atom_beyond_those_A": 4.12, "Voronoi_volume_A3": 13.4}, "nearest_atom_to_that_site_now_A": 2.45, "over_the_lowest_form_eV": {"r²SCAN": 4.71}}], "main_hops": [{"hop": 1, "between_forms": ["A", "A"], "atoms_that_move_A": [["Si", 2.33]], "Si_at_the_top": {"neighbours_A": {"W": [2.36, 2.36], "Si": [2.54, 2.54, 2.66, 2.66]}, "next_atom_beyond_those_A": 3.16, "Voronoi_volume_A3": 16.4, "Bader_charge_e": 0.13}, "top_over_its_two_ends_eV": {"r²SCAN": [0.68, 0.68]}, "top_over_the_lowest_form_eV": {"r²SCAN": 0.68}}], "lowest_route_in_any_direction": {"hops_in_a_repeat": 2, "repeat_A": 3.21, "highest_hop": 1, "migration_barrier_eV": {"r²SCAN": 0.68, "PBEsol": 0.67, "RPBE": 0.62}}}], "at_the_interface": [{"defect": "the Si vacancy", "searched": {"PET-MAD": {"starts": 795, "forms": 258, "paths": 75}, "r²SCAN": {"forms": 8, "paths": 1, "further_tops_looked_at": 7}}, "forms": [{"form": "A", "emptiest_Si_site_before_it_was_emptied": {"height_A": -1.39, "neighbours_A": {"Ti": [2.46], "W": [2.46, 2.59, 2.64, 2.64], "Si": [2.47, 2.56, 2.56, 2.58, 3.05, 3.05]}, "next_atom_beyond_those_A": 3.96, "Voronoi_volume_A3": 13.0}, "nearest_atom_to_that_site_now_A": 2.29, "over_the_lowest_form_eV": {"r²SCAN": 0.0}}, {"form": "B", "emptiest_Si_site_before_it_was_emptied": {"height_A": -1.37, "neighbours_A": {"Ti": [2.47], "Si": [2.48, 2.6, 2.6, 2.6, 3.06, 3.06], "W": [2.48, 2.57, 2.62, 2.62]}, "next_atom_beyond_those_A": 3.95, "Voronoi_volume_A3": 13.2}, "nearest_atom_to_that_site_now_A": 2.31, "over_the_lowest_form_eV": {"r²SCAN": 0.13}}, {"form": "C", "emptiest_Si_site_before_it_was_emptied": {"height_A": -3.49, "neighbours_A": {"Si": [2.47, 2.56, 2.6, 2.63, 2.63], "W": [2.57, 2.6, 2.61, 2.61, 2.64]}, "next_atom_beyond_those_A": 3.18, "Voronoi_volume_A3": 13.1}, "nearest_atom_to_that_site_now_A": 2.11, "over_the_lowest_form_eV": {"r²SCAN": 0.92}}, {"form": "D", "emptiest_Si_site_before_it_was_emptied": {"height_A": -3.48, "neighbours_A": {"Si": [2.48, 2.56, 2.61, 2.63, 2.63, 3.18, 3.18, 3.27, 3.27], "W": [2.58, 2.58, 2.61, 2.61, 2.63]}, "next_atom_beyond_those_A": 4.09, "Voronoi_volume_A3": 13.1}, "nearest_atom_to_that_site_now_A": 2.13, "over_the_lowest_form_eV": {"r²SCAN": 0.97}}, {"form": "E", "emptiest_Si_site_before_it_was_emptied": {"height_A": -1.09, "neighbours_A": {"W": [2.6, 2.6, 2.64, 2.68], "Si": [2.6, 2.65, 2.69, 2.69], "Ti": [2.7, 2.7]}, "next_atom_beyond_those_A": 3.25, "Voronoi_volume_A3": 14.3}, "nearest_atom_to_that_site_now_A": 2.33, "over_the_lowest_form_eV": {"r²SCAN": 1.15}}, {"form": "F", "emptiest_Si_site_before_it_was_emptied": {"height_A": -3.38, "neighbours_A": {"W": [2.57, 2.59, 2.61, 2.61, 2.66], "Si": [2.58, 2.62, 2.62, 2.67, 2.69, 3.24, 3.24, 3.25, 3.25]}, "next_atom_beyond_those_A": 4.08, "Voronoi_volume_A3": 13.6}, "nearest_atom_to_that_site_now_A": 2.46, "over_the_lowest_form_eV": {"r²SCAN": 1.42}}], "main_hops": [{"hop": 1, "between_forms": ["A", "E"], "atoms_that_move_A": [["Si", 2.57], ["Si", 2.3]], "Si_at_the_top": {"height_A": -1.33, "neighbours_A": {"W": [2.37, 2.4], "Si": [2.47, 2.5], "Ti": [2.71]}, "next_atom_beyond_those_A": 3.05, "Voronoi_volume_A3": 17.6, "Bader_charge_e": -0.2}, "top_over_its_two_ends_eV": {"r²SCAN": [1.79, 0.64]}, "top_over_the_lowest_form_eV": {"r²SCAN": 1.79}}], "lowest_route_along_[-111]": {"hops_in_a_repeat": 2, "repeat_A": {"[-111]": 4.57, "the normal to [-111]": 7.85}, "highest_hop": 1, "migration_barrier_eV": {"r²SCAN": 1.79, "PBEsol": 1.7, "RPBE": 1.62}}, "lowest_route_along_the_normal_to_[-111]": {"hops_in_a_repeat": 2, "repeat_A": {"[-111]": 4.57, "the normal to [-111]": 7.85}, "highest_hop": 1, "migration_barrier_eV": {"r²SCAN": 1.79, "PBEsol": 1.7, "RPBE": 1.62}}}], "result": {"in the perfect crystal": {"migration_barrier_eV": {"r²SCAN": 0.68, "PBEsol": 0.67, "RPBE": 0.62}}, "along [-111]": {"migration_barrier_eV": {"r²SCAN": 1.79, "PBEsol": 1.7, "RPBE": 1.62}}, "along the normal to [-111]": {"migration_barrier_eV": {"r²SCAN": 1.79, "PBEsol": 1.7, "RPBE": 1.62}}, "segregation_energy_eV_negative_if_bound": {"r²SCAN": -0.67, "PBEsol": -0.56, "RPBE": -0.54}, "easiest_top_over_the_lowest_state_in_the_perfect_crystal_eV": {"r²SCAN": 1.12, "PBEsol": 1.14, "RPBE": 1.08}, "easiest_direction_less_the_perfect_crystal_eV": {"r²SCAN": 1.11, "PBEsol": 1.03, "RPBE": 1.0}, "agreement": "The methods agree on the sign. In r²SCAN, PBEsol and RPBE the migration barrier is higher along the interface. They span 0.11 eV, or 10% of the largest.", "with_the_segregation_energy_counted": {"about": "That difference plus the segregation energy is the change in the activation energy of the flux that this defect carries, while it's dilute and in equilibrium with the perfect crystal. A strongly bound one soon fills its sites, and then gains less. Another defect may carry more.", "easiest_direction_less_the_perfect_crystal_eV": {"r²SCAN": 0.44, "PBEsol": 0.47, "RPBE": 0.46}, "agreement": "The methods agree on the sign. In r²SCAN, PBEsol and RPBE that flux has a higher activation energy along the interface. They span 0.03 eV, or 6% of the largest."}, "log10_rates": {"about": "The common logarithm of (kT/h) exp(−E/kT), per second, with that migration barrier as E. The prefactor is assumed, and entropies and correlation are left out, so it may be off by a few powers of ten. It's for a defect that is already there.", "at_100_C": {"easiest direction": {"r²SCAN": -11.3, "PBEsol": -10.1, "RPBE": -9.0, "spread": 2.3}, "perfect crystal": {"r²SCAN": 3.7, "PBEsol": 3.8, "RPBE": 4.5, "spread": 0.8}}, "at_400_C": {"easiest direction": {"r²SCAN": -0.3, "PBEsol": 0.4, "RPBE": 1.0, "spread": 1.3}, "perfect crystal": {"r²SCAN": 8.1, "PBEsol": 8.1, "RPBE": 8.5, "spread": 0.4}}}}, "structures": {"of": "the Si vacancy, at the interface, relaxed in r²SCAN", "cell_A": [[9.0291, 0.0, 0.0], [4.4596, 7.8509, 0.0], [1.1133, 0.648, 23.2139]], "interface_at_z_A": 11.61, "symbols": "W W W W N N N N N N N N N Ti Ti Ti Ti Ti Ti Ti Ti Ti Si Si Si Si Si Si Si Si W W W W W W W W W W W W W W W W W W W W Ti Ti Ti Ti Ti Ti Ti Ti Ti N N N N N N N N N Ti Ti Ti Ti Ti Ti Ti Ti Ti N N N N N N N N N Ti Ti Ti Ti Ti Ti Ti Ti Ti Si Si Si Si Si Si Si Si Si Si Si Si Si Si Si Si Si Si Si Si Si Si Si Si Si Si Si Si Si Si Si Si Si Si Si Si Si Si Si", "lowest_form_A": [[2.15, 1.26, 22.36], [6.65, 1.26, 22.34], [4.37, 5.17, 22.34], [8.89, 5.18, 22.28], [10.4, 6.06, 18.76], [7.42, 0.82, 18.83], [8.9, 3.42, 18.77], [4.37, 6.05, 18.83], [1.39, 0.82, 18.82], [2.88, 3.44, 18.83], [7.36, 6.06, 18.77], [4.41, 0.82, 18.83], [5.9, 3.44, 18.82], [8.89, 5.18, 19.73], [10.36, 7.77, 19.97], [7.42, 2.59, 19.98], [11.87, 5.18, 19.97], [13.38, 7.79, 20.06], [10.4, 2.57, 19.94], [5.91, 5.18, 19.98], [7.37, 7.78, 19.94], [4.42, 2.57, 20.03], [4.37, 2.55, 22.5], [11.16, 3.83, 22.22], [8.94, 2.5, 22.19], [6.61, 3.85, 22.22], [6.58, 6.55, 22.19], [13.4, 7.81, 22.52], [11.2, 6.52, 22.19], [8.84, 7.82, 22.22], [6.64, 6.49, 1.35], [11.13, 6.48, 1.38], [4.42, 2.58, 1.38], [8.92, 2.57, 1.35], [7.78, 4.53, 3.62], [3.26, 4.53, 3.64], [5.55, 0.61, 3.64], [1.03, 0.61, 3.65], [8.92, 2.57, 5.9], [4.41, 2.57, 5.91], [11.16, 6.5, 5.91], [6.64, 6.49, 5.9], [1.06, 0.62, 8.13], [5.55, 0.61, 8.2], [3.27, 4.53, 8.2], [7.76, 4.52, 8.14], [6.71, 6.44, 10.41], [11.06, 6.44, 10.41], [4.41, 2.57, 10.46], [8.91, 2.66, 10.41], [4.4, 2.57, 13.01], [5.86, 5.16, 12.72], [7.37, 7.82, 12.73], [7.38, 2.55, 12.72], [8.88, 5.17, 12.71], [10.38, 7.81, 12.78], [10.43, 2.55, 12.73], [11.91, 5.18, 12.78], [13.39, 7.8, 12.56], [5.92, 1.68, 13.96], [7.38, 4.3, 13.87], [8.88, 6.93, 13.88], [8.91, 1.68, 13.87], [10.4, 4.3, 13.88], [11.9, 6.93, 13.88], [2.88, 1.68, 13.96], [4.38, 4.32, 13.96], [5.85, 6.93, 13.87], [4.4, 0.78, 15.16], [5.93, 3.46, 15.16], [7.38, 6.05, 15.05], [7.42, 0.81, 15.1], [8.9, 3.44, 15.05], [10.38, 6.05, 15.07], [1.39, 0.82, 15.09], [2.85, 3.45, 15.16], [4.37, 6.06, 15.1], [10.4, 7.8, 16.36], [7.41, 2.55, 16.36], [8.88, 5.18, 16.32], [13.39, 7.8, 16.35], [10.4, 2.54, 16.35], [11.91, 5.2, 16.36], [7.34, 7.8, 16.36], [4.4, 2.56, 16.4], [5.87, 5.2, 16.36], [8.88, 6.94, 17.56], [5.9, 1.69, 17.66], [7.37, 4.3, 17.56], [11.88, 6.92, 17.6], [8.92, 1.7, 17.59], [10.42, 4.3, 17.56], [5.88, 6.92, 17.59], [2.9, 1.69, 17.64], [4.38, 4.3, 17.66], [8.88, 7.8, 1.35], [2.14, 1.25, 1.41], [13.42, 7.81, 1.41], [6.67, 1.26, 1.35], [6.66, 3.88, 1.31], [4.39, 5.18, 1.35], [11.17, 3.88, 1.35], [8.89, 5.18, 1.3], [10.03, 5.84, 3.65], [7.75, 7.14, 3.64], [5.52, 5.84, 3.64], [12.26, 7.14, 3.65], [7.8, 1.92, 3.64], [5.53, 3.22, 3.65], [3.29, 1.92, 3.66], [10.03, 3.22, 3.64], [11.18, 3.88, 5.93], [8.89, 5.18, 5.9], [6.66, 3.88, 5.91], [4.38, 5.18, 5.94], [13.4, 7.81, 5.93], [6.67, 1.26, 5.94], [8.89, 7.82, 5.93], [2.16, 1.26, 5.95], [3.28, 1.91, 8.28], [10.05, 3.22, 8.2], [7.82, 1.89, 8.24], [5.52, 3.22, 8.25], [5.5, 5.87, 8.24], [12.3, 7.17, 8.29], [10.05, 5.85, 8.14], [7.76, 7.15, 8.2], [8.9, 7.83, 10.51], [1.89, 1.1, 10.56], [6.91, 1.07, 10.53], [6.64, 3.87, 10.49], [4.34, 5.48, 10.53], [11.2, 3.88, 10.51], [8.91, 5.19, 10.23]], "top_of_the_easiest_route_A": [[2.15, 1.26, 22.36], [6.65, 1.26, 22.34], [4.37, 5.17, 22.34], [8.89, 5.18, 22.28], [10.4, 6.06, 18.76], [7.42, 0.82, 18.83], [8.9, 3.42, 18.77], [4.37, 6.05, 18.83], [1.39, 0.82, 18.82], [2.88, 3.44, 18.83], [7.36, 6.06, 18.77], [4.41, 0.82, 18.83], [5.9, 3.44, 18.82], [8.89, 5.18, 19.73], [10.36, 7.77, 19.97], [7.42, 2.59, 19.98], [11.87, 5.18, 19.97], [13.38, 7.79, 20.06], [10.4, 2.57, 19.94], [5.91, 5.18, 19.98], [7.37, 7.78, 19.94], [4.42, 2.57, 20.03], [4.37, 2.55, 22.5], [11.16, 3.83, 22.22], [8.94, 2.5, 22.19], [6.61, 3.85, 22.22], [6.58, 6.55, 22.19], [13.4, 7.81, 22.52], [11.2, 6.52, 22.19], [8.84, 7.82, 22.22], [6.63, 6.46, 1.34], [11.13, 6.46, 1.37], [4.42, 2.55, 1.37], [8.91, 2.55, 1.34], [7.77, 4.48, 3.62], [3.26, 4.48, 3.62], [5.54, 0.56, 3.62], [1.03, 0.56, 3.63], [8.92, 2.49, 5.89], [4.4, 2.49, 5.9], [11.14, 6.42, 5.88], [6.62, 6.42, 5.88], [1.03, 0.51, 8.14], [5.55, 0.5, 8.16], [3.26, 4.43, 8.16], [7.76, 4.44, 8.11], [6.67, 6.46, 10.41], [11.08, 6.42, 10.41], [4.34, 2.31, 10.44], [8.96, 2.45, 10.41], [4.42, 2.62, 12.97], [5.92, 5.26, 12.81], [7.41, 7.87, 12.75], [7.42, 2.58, 12.72], [8.91, 5.26, 12.72], [10.38, 7.85, 12.78], [10.46, 2.57, 12.74], [11.9, 5.23, 12.78], [13.4, 7.86, 12.69], [5.93, 1.72, 13.96], [7.41, 4.34, 13.85], [8.89, 6.98, 13.91], [8.92, 1.73, 13.9], [10.42, 4.34, 13.88], [11.9, 6.96, 13.91], [2.91, 1.73, 13.97], [4.4, 4.38, 13.94], [5.88, 6.97, 13.91], [4.41, 0.83, 15.15], [5.93, 3.48, 15.14], [7.41, 6.08, 15.08], [7.42, 0.85, 15.12], [8.91, 3.47, 15.06], [10.39, 6.08, 15.09], [1.41, 0.85, 15.11], [2.88, 3.48, 15.14], [4.38, 6.08, 15.12], [10.4, 7.82, 16.37], [7.42, 2.57, 16.36], [8.9, 5.2, 16.33], [13.39, 7.82, 16.36], [10.42, 2.57, 16.36], [11.92, 5.21, 16.37], [7.36, 7.82, 16.37], [4.41, 2.58, 16.4], [5.88, 5.21, 16.36], [8.88, 6.95, 17.57], [5.9, 1.7, 17.66], [7.38, 4.3, 17.57], [11.88, 6.93, 17.61], [8.92, 1.71, 17.6], [10.42, 4.31, 17.57], [5.88, 6.93, 17.6], [2.91, 1.71, 17.65], [4.38, 4.31, 17.66], [8.88, 7.77, 1.34], [2.14, 1.23, 1.4], [13.41, 7.79, 1.41], [6.67, 1.24, 1.34], [6.66, 3.86, 1.3], [4.38, 5.16, 1.34], [11.16, 3.85, 1.34], [8.89, 5.16, 1.3], [10.02, 5.79, 3.64], [7.75, 7.09, 3.62], [5.52, 5.79, 3.62], [12.26, 7.09, 3.64], [7.8, 1.88, 3.62], [5.52, 3.17, 3.64], [3.29, 1.87, 3.64], [10.02, 3.17, 3.63], [11.18, 3.81, 5.93], [8.88, 5.1, 5.91], [6.65, 3.8, 5.88], [4.37, 5.1, 5.91], [13.39, 7.74, 5.91], [6.66, 1.18, 5.92], [8.88, 7.74, 5.91], [2.15, 1.18, 5.9], [3.27, 1.81, 8.22], [10.04, 3.13, 8.2], [7.79, 1.84, 8.23], [5.54, 3.07, 8.2], [5.5, 5.77, 8.18], [12.24, 7.02, 8.17], [10.02, 5.74, 8.17], [7.76, 7.05, 8.18], [8.93, 7.6, 10.52], [2.04, 1.15, 10.53], [6.74, 1.18, 10.55], [5.45, 4.4, 10.28], [4.34, 7.56, 10.24], [11.25, 3.88, 10.52], [8.81, 4.98, 10.27]]}, "run_times": ["search for forms and paths on the learned potential PET-MAD (134 atoms): 3,870 s on 16 vCPUs (AMD EPYC).", "r²SCAN relaxations of forms, paths and saddles in the DFT code, 15 runs (80 to 134 atoms): 158 to 1,994 s each on 8 vCPUs (AMD EPYC, Intel Xeon).", "search for forms and paths on the learned potential PET-MAD, 8 runs (80 to 134 atoms): 2 to 1,022 s each on 8 vCPUs (AMD EPYC, Intel Xeon).", "r²SCAN single point, with a search for lower electronic states, in the DFT code, 8 runs (134 to 135 atoms): 34 to 47 s each on one H200.", "PBEsol stresses of the perfect crystal, for its lattice, in the DFT code (3 atoms): 22 s on 16 vCPUs (AMD EPYC).", "PBEsol single point, with a search for lower electronic states, in the DFT code, 3 runs (134 to 135 atoms): 20 to 23 s each on one H200.", "RPBE stresses of the perfect crystal, for its lattice, in the DFT code (3 atoms): 25 s on 16 vCPUs (AMD EPYC).", "RPBE single point, with a search for lower electronic states, in the DFT code, 3 runs (134 to 135 atoms): 21 to 27 s each on one H200.", "r²SCAN single point, with a search for lower electronic states, in the DFT code, 11 runs (80 to 81 atoms): 179 to 461 s each on 8 vCPUs (AMD EPYC).", "PBEsol single point, with a search for lower electronic states, in the DFT code, 5 runs (80 to 81 atoms): 87 to 200 s each on 8 vCPUs (AMD EPYC).", "RPBE single point, with a search for lower electronic states, in the DFT code, 5 runs (80 to 81 atoms): 111 to 241 s each on 8 vCPUs (AMD EPYC).", "r²SCAN relaxation (80 atoms): 51 s on 8 vCPUs (AMD EPYC).", "r²SCAN relaxation (431 atoms): 18 s on one H100.", "r²SCAN single point, with a search for lower electronic states, in the DFT code, 2 runs (431 to 432 atoms): 45 to 51 s each on one H100.", "PBEsol single point, with a search for lower electronic states, in the DFT code, 2 runs (431 to 432 atoms): 20 to 29 s each on one H100.", "RPBE single point, with a search for lower electronic states, in the DFT code, 2 runs (431 to 432 atoms): 24 to 31 s each on one H100."]}